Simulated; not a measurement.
{"series": "Core-level shifts of Hf in quartz-type GeO₂", "what_changes": "its site, its partner and the charge", "about": "These values are gathered from the members' own records, and the series may have further members that aren't given here. A pair of members is compared in the methods that have both. The methods disagree on it if two put it in opposite orders, each by more than any stated margin, and it's otherwise too close to tell if one is within that margin. Signs are counted likewise. A percentage is null where the mean size is within the margin. Agreement between methods doesn't show that they're right.", "quantities": [{"quantity": "its Hf 4f shift, against the line of Hf_Ge(0) in the same crystal, in eV", "methods_and_checks": ["Each is a ΔSCF shift in VASP, with a whole core hole, on r²SCAN's structure in a cell of 126 sites, and is positive for a higher binding energy. A small v is a vacancy. This method missed its lab check: r²SCAN's shifts of hosts' atoms were a mean 56% off those measured for the same bonds at surfaces, at interfaces and in films, mostly too large at charged defects and too small at neutral ones, and its shifts of guests were 89% off. That of Si–H in silicon had the wrong sign, and no metal's line was checked. In our tests on a few gas molecules, this PAW file for Hf, with its frozen core, made Hf 4f shifts from the HfO₂ molecule's line about 0.3 eV (19%) larger than all-electron ΔSCF's in PySCF."], "members": [{"member": "Hf_Ge–H_i(+1)", "note": "The Hf has 4 O at 1.91 to 2.08 Å.", "r²SCAN": 1.28, "HSE06": 1.32, "PBEsol": 1.24}, {"member": "Hf_Ge–P_Ge(+1)", "note": "The Hf has 4 O at 1.92 to 2.01 Å.", "r²SCAN": 1.0, "HSE06": 1.02, "PBEsol": 0.98}, {"member": "Hf_Ge–Si_Ge(0)", "note": "The Hf has 4 O at 1.94 Å.", "r²SCAN": 0.06, "HSE06": 0.06, "PBEsol": 0.05}, {"member": "Hf_Ge–v_Ge(0)", "note": "The Hf has 5 O at 1.94 to 2.74 Å.", "r²SCAN": 0.39, "HSE06": 0.42, "PBEsol": 0.34}, {"member": "Hf_Ge–v_O(+2)", "note": "The Hf has 6 O at 1.89 to 2.65 Å.", "r²SCAN": 1.42, "HSE06": 1.42, "PBEsol": 1.36}], "agreement": {"margin": 0.1, "all methods": {"on_each_member's_sign": {"agree": 4, "disagree": 0, "too_close_to_tell": 1}, "on_each_pair's_order": {"agree": 9, "disagree": 0, "too_close_to_tell": 1}}, "HSE06 against r²SCAN": {"on_each_member's_sign": {"agree": 4, "disagree": 0, "too_close_to_tell": 1}, "on_each_pair's_order": {"agree": 9, "disagree": 0, "too_close_to_tell": 1}, "mean_difference": 0.018, "mean_absolute_difference_as_percent_of_the_mean_size": 2.2, "mean_absolute_difference_in_changes_between_members_as_percent_of_their_mean_size": 3.0}, "PBEsol against r²SCAN": {"on_each_member's_sign": {"agree": 4, "disagree": 0, "too_close_to_tell": 1}, "on_each_pair's_order": {"agree": 10, "disagree": 0}, "mean_difference": -0.036, "mean_absolute_difference_as_percent_of_the_mean_size": 4.3, "mean_absolute_difference_in_changes_between_members_as_percent_of_their_mean_size": 3.6}}}]}